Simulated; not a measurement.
{"material": "P-3m1 HfS₂(0001) on P6₃/mmc SrCuAs(0001)", "family": "junctions of semiconductors and insulators", "design": {"substrate": "SrCuAs", "film": "HfS2", "fit": 1}, "method": "One abrupt interface between two stoichiometric slabs in vacuum, at 0 K, with the film strained to the substrate. Indices are on the axes of each space group's standard setting. Each crystal was relaxed beforehand in r²SCAN+rVV10 in VASP. The learned potential PET-MAD ranked its faces and endings, and with D3 chose the arrangement, and but for magnetic metals and some other magnets set the film's thinning and inner displacements and each slab's far face, which DFT holds as they are. r²SCAN+rVV10 in our DFT code (PAW, 480 eV, dipole correction) relaxed up to 6 Å on each side of the interface, and the same atoms of each slab alone, for up to three pairs of endings. The values are those of the pair with the highest work of separation less the cost of its two cuts, which is the potential's less what the bare slabs gain in DFT. Band edges are those of the unstrained bulk crystals in HSE06, plus any spin–orbit shift from r²SCAN in VASP, lined up by the atoms' potentials in each slab's middle, and followed to the interface along any field there.", "check_against_measurements": {"summary": "The valence offsets were compared with published measurements on 103 pairs, whatever face was measured, and the conduction offsets on 40, many of them derived from measured gaps. They were 0.91 and 0.93 eV off (root mean square). Half of the valence offsets were within 0.38 eV, but 19 missed by over 1 eV, and the worst by 3.9 eV. Sorted afterwards, those with a face that is said to be made neutral by a partly filled plane, or with a warning of a field, did no better than predicting no change, and those with a gap of over 6 eV were about 1.2 eV off. The work and the dipole are unchecked. About a fifth of the library was added after this comparison: most of its magnets, ordered alloys and semimetals, every crystal of over 24 atoms, and those with Pr, Nd or a noble gas.", "properties": {"valence offset": {"bar": "missed, with a mean error in a change of 0.92 eV, against a bar of 0.35 and 1.76 for predicting no change", "least_change_taken_as_resolved": "0.95 eV"}, "conduction offset": {"bar": "missed, with a mean error in a change of 0.70 eV, against a bar of 0.35 and 1.42 for predicting no change", "least_change_taken_as_resolved": "0.95 eV"}}}, "warnings": ["Nothing tests how far the two crystals would react in time, or whether this interface could be grown. Other faces, endings or oxygen contents can give very different values."], "caution": "Some of these results are doubtful; see the notes after them.", "substrate": {"formula": "SrCuAs", "space_group": "P6_3/mmc", "lattice_lengths_A": [4.242, 4.242, 8.512], "face": "(0001)", "cells_in_the_ending": 2, "outer_planes_before_relaxing": "Sr, Cu₂As₂ at 2.1 Å", "on_the_relaxed_bare_face": "each element's outermost atom lies at a depth of 0.0 Å for Sr, 1.6 Å for As and 1.7 Å for Cu", "hse06_gap_eV": 0.52, "r2scan_rvv10_gap_without_spin_orbit_coupling_eV": 0.11, "spin_orbit_coupling_included": true, "bare_ionisation_energy_eV": 1.93, "bare_electron_affinity_eV": 1.4}, "film": {"formula": "HfS2", "space_group": "P-3m1", "lattice_lengths_A": [3.63, 3.63, 5.885], "face": "(0001)", "cells_in_the_ending": 1, "outer_planes_before_relaxing": "S, Hf at 1.4 Å, S at 2.9 Å", "on_the_relaxed_bare_face": "each element's outermost atom lies at a depth of 0.0 Å for S and 1.4 Å for Hf", "note": "The lattice lengths are the unstrained crystal's, and the bare levels the strained film's.", "hse06_gap_eV": 1.85, "r2scan_rvv10_gap_without_spin_orbit_coupling_eV": 1.33, "spin_orbit_coupling_included": true, "bare_ionisation_energy_eV": 6.87, "bare_electron_affinity_eV": 5.03}, "fit": "8 cells of HfS₂(0001) on 6 of SrCuAs(0001), with [11-20] along [01-10], in 93.5 Å² and 204 atoms; the film is strained by +1.2% and +1.2% in the plane and −0.7% along its normal", "values": {"valence_offset_eV": -1.89, "conduction_offset_eV": -0.57, "work_of_separation_J_per_m2": 0.98, "shortest_distance_across_A": 2.79, "interface_dipole_eV": 3.06, "alignment": "a broken gap (type III), with the lower conduction edge in HfS₂ and the higher valence edge in SrCuAs"}, "standard_errors": {"valence_offset_eV": 0.2, "conduction_offset_eV": 0.2, "interface_dipole_eV": 0.2}, "definitions": {"valence_offset_eV": "The film's valence edge less the substrate's.", "conduction_offset_eV": "The film's conduction edge less the substrate's.", "work_of_separation_J_per_m2": "The energy to part the interface into two relaxed slabs, with the film still strained.", "shortest_distance_across_A": "The shortest distance between an atom of the substrate and one of the film.", "interface_dipole_eV": "How far joining raises the film's levels against the substrate's, from where a common vacuum level puts them.", "standard_errors": "Rough allowances for tied endings, a field in a slab, charge in r²SCAN's bands or a semimetal's gap on the k-mesh. They aren't statistical, and leave out the method's own error."}, "search": ["the learned potential PET-MAD, with D3's dispersion, relaxed 32 placings, and has a work of separation of 1.08 J/m² for this one", "SrCuAs(0001) is made neutral by a partly filled outer plane, and ends, before relaxing and in 2 cells of its face, in Sr, Cu₂As₂ at 2.1 Å", "HfS₂ ends, before relaxing and in one cell of its face, in S, Hf at 1.4 Å, S at 2.9 Å"], "other_endings": [], "bonding": "shortest distance across 2.79 Å (S–Sr, the film's atom first); contacts within 1.17 times their covalent radii and 0.7 Å of both atoms' shortest: S–Sr 7.5 per nm² at 2.79–3.15 Å", "structure": {"cell_A": [[-6.363, -3.674, 0.0], [6.363, -11.021, 0.0], [0.0, 0.0, 61.44]], "symbols": "Sr Cu As Cu As Sr Sr Cu As Cu As Sr Sr Cu As Cu As Sr Sr Cu As Cu As Sr Sr Cu As Cu As Sr Sr Cu As Cu As Sr Sr Cu As Cu As Sr Sr Cu As Cu As Sr Sr Cu As Cu As Sr Sr Cu As Cu As Sr Sr Cu As Cu As Sr Sr Cu As Cu As Sr Sr Cu As Cu As Sr Sr Cu As Cu As Sr Sr Cu As Cu As Sr Sr Cu As Cu As Sr Sr Cu As Cu As Sr Sr Cu As Cu As Sr S Hf S S Hf S S Hf S S Hf S S Hf S S Hf S S Hf S S Hf S S Hf S S Hf S S Hf S S Hf S S Hf S S Hf S S Hf S S Hf S S Hf S S Hf S S Hf S S Hf S S Hf S S Hf S S Hf S S Hf S S Hf S S Hf S S Hf S S Hf S S Hf S S Hf S S Hf S S Hf S", "substrate_atoms": 108, "positions_from_the_learned_potential_A": [[-2.06, -10.98, 6.86], [-0.06, -4.93, 8.56], [2.1, -6.14, 8.54], [-2.07, -8.54, 8.69], [0.01, -9.79, 8.68], [4.23, -7.35, 10.76], [0.01, -7.34, 10.72], [2.12, -6.12, 12.85], [-0.0, -4.9, 12.85], [-0.0, -9.8, 12.85], [-2.12, -8.57, 12.85], [-2.12, -11.02, 14.98], [-0.0, -7.35, 14.98], [-0.0, -4.9, 17.11], [2.12, -6.12, 17.11], [-2.12, -8.57, 17.11], [-0.0, -9.8, 17.11], [-2.12, -11.02, 19.24], [-0.0, -7.35, 19.24], [2.12, -6.12, 21.37], [-0.0, -4.9, 21.37], [-0.0, -9.8, 21.37], [-2.12, -8.57, 21.37], [-2.12, -11.02, 23.49], [-0.0, -7.35, 23.49], [-0.0, -4.9, 25.62], [2.12, -6.12, 25.62], [-2.12, -8.57, 25.62], [-0.0, -9.8, 25.62], [4.21, -7.34, 27.8], [0.0, -7.33, 27.79], [2.16, -6.09, 29.96], [-0.01, -4.89, 29.94], [-0.06, -9.8, 29.81], [-2.12, -8.55, 29.84], [-0.05, -7.34, 31.94], [-4.18, -7.31, 6.86], [-2.18, -1.26, 8.56], [-0.03, -2.46, 8.54], [-4.19, -4.87, 8.69], [-2.11, -6.12, 8.68], [2.11, -3.68, 10.76], [-2.11, -3.67, 10.72], [-0.0, -2.45, 12.85], [-2.12, -1.22, 12.85], [-2.12, -6.12, 12.85], [-4.24, -4.9, 12.85], [2.12, -3.67, 14.98], [-2.12, -3.67, 14.98], [-2.12, -1.22, 17.11], [-0.0, -2.45, 17.11], [-4.24, -4.9, 17.11], [-2.12, -6.12, 17.11], [2.12, -3.67, 19.24], [-2.12, -3.67, 19.24], [-0.0, -2.45, 21.37], [-2.12, -1.22, 21.37], [-2.12, -6.12, 21.37], [-4.24, -4.9, 21.37], [2.12, -3.67, 23.49], [-2.12, -3.67, 23.49], [-2.12, -1.22, 25.62], [-0.0, -2.45, 25.62], [-4.24, -4.9, 25.62], [-2.12, -6.12, 25.62], [2.11, -3.68, 27.82], [-2.1, -3.68, 27.78], [0.05, -2.43, 29.94], [-2.11, -1.24, 29.87], [-2.15, -6.14, 29.85], [-4.23, -4.9, 29.84], [-2.16, -3.65, 31.95], [0.06, -14.66, 6.86], [2.06, -8.61, 8.56], [4.22, -9.81, 8.54], [0.06, -12.21, 8.69], [2.13, -13.46, 8.68], [6.35, -11.03, 10.76], [2.13, -11.01, 10.72], [4.24, -9.8, 12.85], [2.12, -8.57, 12.85], [2.12, -13.47, 12.85], [-0.0, -12.25, 12.85], [0.0, 0.0, 14.98], [2.12, -11.02, 14.98], [2.12, -8.57, 17.11], [4.24, -9.8, 17.11], [-0.0, -12.25, 17.11], [2.12, -13.47, 17.11], [0.0, 0.0, 19.24], [2.12, -11.02, 19.24], [4.24, -9.8, 21.37], [2.12, -8.57, 21.37], [2.12, -13.47, 21.37], [-0.0, -12.25, 21.37], [0.0, 0.0, 23.49], [2.12, -11.02, 23.49], [2.12, -8.57, 25.62], [4.24, -9.8, 25.62], [-0.0, -12.25, 25.62], [2.12, -13.47, 25.62], [-0.01, -0.02, 27.79], [2.13, -11.01, 27.75], [4.27, -9.77, 29.91], [2.1, -8.56, 29.92], [-4.28, -2.51, 29.77], [-0.02, -12.25, 29.74], [2.06, -11.11, 31.64], [0.96, -8.99, 54.58], [3.08, -9.0, 53.16], [2.02, -7.16, 51.75], [0.96, -8.99, 48.74], [3.08, -8.99, 47.32], [2.02, -7.15, 45.91], [0.96, -8.99, 42.89], [3.08, -8.99, 41.48], [2.02, -7.15, 40.06], [0.97, -8.98, 37.17], [3.13, -8.95, 35.79], [2.01, -7.18, 34.26], [0.96, -5.32, 54.58], [-3.29, -9.0, 53.16], [-4.35, -7.16, 51.75], [0.96, -5.32, 48.74], [-3.28, -8.99, 47.32], [-4.34, -7.15, 45.91], [0.96, -5.32, 42.89], [-3.28, -8.99, 41.48], [-4.34, -7.15, 40.06], [0.96, -5.28, 37.09], [-3.3, -8.95, 35.67], [-4.33, -7.16, 34.18], [-2.22, -10.83, 54.58], [-0.1, -10.83, 53.16], [-1.17, -8.99, 51.75], [-2.22, -10.83, 48.74], [-0.1, -10.83, 47.32], [-1.16, -8.99, 45.91], [-2.22, -10.83, 42.89], [-0.1, -10.83, 41.48], [-1.16, -8.99, 40.06], [-2.24, -10.76, 37.15], [-0.13, -10.84, 35.8], [-1.12, -9.0, 34.27], [-2.22, -7.15, 54.58], [-0.1, -7.16, 53.16], [-1.17, -5.32, 51.75], [-2.22, -7.15, 48.74], [-0.1, -7.15, 47.32], [-1.16, -5.32, 45.91], [-2.22, -7.15, 42.89], [-0.1, -7.15, 41.48], [-1.16, -5.32, 40.06], [-2.24, -7.13, 37.09], [-0.07, -7.18, 35.8], [-1.12, -5.38, 34.19], [-2.22, -3.48, 54.58], [-0.1, -3.49, 53.16], [-1.17, -1.65, 51.75], [-2.22, -3.48, 48.74], [-0.1, -3.48, 47.32], [-1.16, -1.64, 45.91], [-2.22, -3.48, 42.89], [-0.1, -3.48, 41.48], [-1.16, -1.64, 40.06], [-2.18, -3.53, 37.06], [-0.06, -3.47, 35.65], [-1.19, -1.65, 34.18], [4.14, -10.83, 54.58], [-0.1, -14.51, 53.16], [-1.17, -12.67, 51.75], [4.14, -10.83, 48.74], [-0.1, -14.5, 47.32], [-1.16, -12.66, 45.91], [4.14, -10.83, 42.89], [-0.1, -14.5, 41.48], [-1.16, -12.66, 40.06], [4.19, -10.84, 37.11], [-0.11, -14.48, 35.64], [-1.17, -12.62, 34.27], [-5.4, -5.32, 54.58], [-3.29, -5.32, 53.16], [-4.35, -3.48, 51.75], [-5.4, -5.32, 48.74], [-3.28, -5.32, 47.32], [-4.34, -3.48, 45.91], [-5.4, -5.32, 42.89], [-3.28, -5.32, 41.48], [-4.34, -3.48, 40.06], [-5.4, -5.31, 37.03], [-3.3, -5.35, 35.65], [-4.32, -3.44, 34.18], [0.96, -12.67, 54.58], [3.08, -12.67, 53.16], [2.02, -10.83, 51.75], [0.96, -12.66, 48.74], [3.08, -12.66, 47.32], [2.02, -10.83, 45.91], [0.96, -12.66, 42.89], [3.08, -12.66, 41.48], [2.02, -10.83, 40.06], [0.97, -12.71, 37.11], [3.12, -12.71, 35.77], [2.02, -10.8, 34.42]], "relaxed_positions_A": [[-2.06, -10.98, 6.86], [-0.06, -4.93, 8.56], [2.1, -6.14, 8.54], [-2.07, -8.54, 8.69], [0.01, -9.79, 8.68], [4.23, -7.35, 10.76], [0.01, -7.34, 10.72], [2.12, -6.12, 12.85], [0.0, -4.9, 12.85], [0.0, -9.8, 12.85], [-2.12, -8.57, 12.85], [-2.12, -11.02, 14.98], [0.0, -7.35, 14.98], [0.0, -4.9, 17.11], [2.12, -6.12, 17.11], [-2.12, -8.57, 17.11], [0.0, -9.8, 17.11], [-2.12, -11.02, 19.24], [0.0, -7.35, 19.24], [2.12, -6.12, 21.37], [0.0, -4.9, 21.37], [0.0, -9.8, 21.37], [-2.12, -8.57, 21.37], [-2.12, -11.02, 23.49], [0.0, -7.35, 23.49], [0.0, -4.9, 25.62], [2.12, -6.12, 25.62], [-2.12, -8.57, 25.62], [0.0, -9.8, 25.62], [4.21, -7.34, 27.79], [0.0, -7.33, 27.77], [2.17, -6.07, 30.03], [-0.01, -4.89, 29.96], [-0.03, -9.78, 29.84], [-2.13, -8.55, 29.84], [-0.06, -7.34, 32.0], [-4.18, -7.31, 6.86], [-2.18, -1.26, 8.56], [-0.03, -2.46, 8.54], [-4.19, -4.87, 8.69], [-2.11, -6.12, 8.68], [2.11, -3.68, 10.76], [-2.11, -3.67, 10.72], [0.0, -2.45, 12.85], [-2.12, -1.22, 12.85], [-2.12, -6.12, 12.85], [-4.24, -4.9, 12.85], [2.12, -3.67, 14.98], [-2.12, -3.67, 14.98], [-2.12, -1.22, 17.11], [0.0, -2.45, 17.11], [-4.24, -4.9, 17.11], [-2.12, -6.12, 17.11], [2.12, -3.67, 19.24], [-2.12, -3.67, 19.24], [0.0, -2.45, 21.37], [-2.12, -1.22, 21.37], [-2.12, -6.12, 21.37], [-4.24, -4.9, 21.37], [2.12, -3.67, 23.49], [-2.12, -3.67, 23.49], [-2.12, -1.22, 25.62], [0.0, -2.45, 25.62], [-4.24, -4.9, 25.62], [-2.12, -6.12, 25.62], [2.11, -3.68, 27.8], [-2.1, -3.68, 27.76], [0.06, -2.42, 30.03], [-2.11, -1.24, 29.89], [-2.12, -6.11, 29.9], [-4.23, -4.9, 29.85], [-2.18, -3.65, 32.02], [0.06, -14.66, 6.86], [2.06, -8.61, 8.56], [4.22, -9.81, 8.54], [0.06, -12.21, 8.69], [2.13, -13.46, 8.68], [6.35, -11.03, 10.76], [2.13, -11.01, 10.72], [4.24, -9.8, 12.85], [2.12, -8.57, 12.85], [2.12, -13.47, 12.85], [0.0, -12.25, 12.85], [0.0, 0.0, 14.98], [2.12, -11.02, 14.98], [2.12, -8.57, 17.11], [4.24, -9.8, 17.11], [0.0, -12.25, 17.11], [2.12, -13.47, 17.11], [0.0, 0.0, 19.24], [2.12, -11.02, 19.24], [4.24, -9.8, 21.37], [2.12, -8.57, 21.37], [2.12, -13.47, 21.37], [0.0, -12.25, 21.37], [0.0, 0.0, 23.49], [2.12, -11.02, 23.49], [2.12, -8.57, 25.62], [4.24, -9.8, 25.62], [0.0, -12.25, 25.62], [2.12, -13.47, 25.62], [-0.01, -0.02, 27.78], [2.13, -11.01, 27.73], [4.29, -9.77, 29.97], [2.1, -8.56, 29.92], [-4.24, -2.48, 29.81], [-0.02, -12.25, 29.74], [2.03, -11.11, 31.69], [0.98, -9.01, 54.68], [3.1, -9.02, 53.27], [2.04, -7.17, 51.86], [0.98, -9.01, 48.85], [3.1, -9.01, 47.43], [2.04, -7.17, 46.02], [0.98, -9.01, 43.0], [3.1, -9.01, 41.58], [2.04, -7.17, 40.17], [0.98, -9.0, 37.24], [3.12, -8.95, 35.84], [2.01, -7.19, 34.3], [0.98, -5.34, 54.68], [-3.26, -9.02, 53.27], [-4.33, -7.17, 51.86], [0.98, -5.33, 48.85], [-3.26, -9.01, 47.43], [-4.32, -7.17, 46.02], [0.98, -5.33, 43.0], [-3.26, -9.01, 41.58], [-4.32, -7.17, 40.17], [0.97, -5.29, 37.14], [-3.3, -8.96, 35.7], [-4.33, -7.16, 34.21], [-2.2, -10.85, 54.68], [-0.08, -10.85, 53.27], [-1.14, -9.01, 51.86], [-2.2, -10.84, 48.85], [-0.08, -10.84, 47.43], [-1.14, -9.01, 46.02], [-2.2, -10.84, 43.0], [-0.08, -10.84, 41.58], [-1.14, -9.01, 40.17], [-2.24, -10.78, 37.21], [-0.13, -10.84, 35.85], [-1.12, -9.01, 34.31], [-2.2, -7.17, 54.68], [-0.08, -7.18, 53.27], [-1.14, -5.34, 51.86], [-2.2, -7.17, 48.85], [-0.08, -7.17, 47.43], [-1.14, -5.33, 46.02], [-2.2, -7.17, 43.0], [-0.08, -7.17, 41.58], [-1.14, -5.33, 40.17], [-2.24, -7.15, 37.14], [-0.08, -7.18, 35.85], [-1.13, -5.38, 34.22], [-2.2, -3.5, 54.68], [-0.08, -3.5, 53.27], [-1.14, -1.66, 51.86], [-2.2, -3.5, 48.85], [-0.08, -3.5, 47.43], [-1.14, -1.66, 46.02], [-2.2, -3.5, 43.0], [-0.08, -3.5, 41.58], [-1.14, -1.66, 40.17], [-2.18, -3.55, 37.11], [-0.06, -3.47, 35.68], [-1.19, -1.64, 34.22], [4.16, -10.85, 54.68], [-0.08, -14.53, 53.27], [-1.14, -12.68, 51.86], [4.16, -10.84, 48.85], [-0.08, -14.52, 47.43], [-1.14, -12.68, 46.02], [4.16, -10.84, 43.0], [-0.08, -14.52, 41.58], [-1.14, -12.68, 40.17], [4.2, -10.86, 37.17], [-0.11, -14.48, 35.68], [-1.17, -12.62, 34.32], [-5.38, -5.34, 54.68], [-3.26, -5.34, 53.27], [-4.33, -3.5, 51.86], [-5.38, -5.33, 48.85], [-3.26, -5.33, 47.43], [-4.32, -3.5, 46.02], [-5.38, -5.33, 43.0], [-3.26, -5.33, 41.58], [-4.32, -3.5, 40.17], [-5.39, -5.33, 37.09], [-3.3, -5.35, 35.68], [-4.33, -3.44, 34.22], [0.98, -12.68, 54.68], [3.1, -12.69, 53.27], [2.04, -10.85, 51.86], [0.98, -12.68, 48.85], [3.1, -12.68, 47.43], [2.04, -10.84, 46.02], [0.98, -12.68, 43.0], [3.1, -12.68, 41.58], [2.04, -10.84, 40.17], [0.98, -12.73, 37.17], [3.11, -12.7, 35.81], [2.02, -10.8, 34.46]], "largest_force_eV_per_A": 0.012}, "notes_on_the_results": {"warnings": ["Alone, the slab of SrCuAs has states deep in its gap, as a face that isn't fully reconstructed does. Its bare levels, the dipole and the work may therefore be far from a real surface's, and so may the line-up where the crystals hardly bond.", "In r²SCAN's narrower gaps the two crystals' bands overlap, so charge that passes between them may make the offsets too small."]}, "run_times": ["structure search with the learned potential PET-MAD and D3 (204 atoms): 277 s on 16 vCPUs (AMD EPYC).", "r²SCAN+rVV10 potentials and edges of a bulk crystal in our DFT code, 2 runs (3 to 6 atoms): 5 to 8 s each on 16 vCPUs (AMD EPYC).", "HSE06 band edges of a bulk crystal in our DFT code, 2 runs (3 to 6 atoms): 8 to 10 s each on 16 vCPUs (AMD EPYC).", "r²SCAN+rVV10 relaxation of a slab in our DFT code, 2 runs (108 to 204 atoms): 1,333 to 9,815 s each on 16 vCPUs (AMD EPYC, Intel Xeon).", "r²SCAN+rVV10 single point of a slab in our DFT code (204 atoms): 5,883 s on 60 vCPUs (Intel Xeon).", "r²SCAN+rVV10 single point of a slab in our DFT code (108 atoms): 499 s on 16 vCPUs (AMD EPYC).", "r²SCAN+rVV10 relaxation of a slab in our DFT code (96 atoms): 55 s on 16 vCPUs (AMD EPYC).", "r²SCAN+rVV10 single point of a slab in our DFT code (96 atoms): 81 s on 16 vCPUs (Intel Xeon)."]}